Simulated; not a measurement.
{"formula": "Ca4IrAg", "space_group": "C2/c", "property": "Bader charges", "method": {"name": "r²SCAN, with Bader's analysis of the density", "program": "our DFT code", "known_error": "In our tests on over 100 crystals, our DFT code's and VASP's mean charges of an element differed by 0.01 e in the median, and by about 0.3 e at most, in perchlorates, where our DFT code's match a calculation with all the electrons."}, "notes": ["A Bader charge is not an oxidation state: in a salt it's usually smaller, and in an alloy it also counts how the atoms share the space.", "Our own script averages the atoms' charges, and gives any maximum of the density on a bond between two like atoms of a non-metal or metalloid to those atoms.", "Electrons between the atoms, as in an electride, count as an atom's unless the density has a maximum there.", "The values leave out spin–orbit coupling."], "structure": {"cell": {"a": 9.292, "b": 13.629, "c": 6.406, "beta": 121.04}, "sites": [["Ca", "8f", 0.1153, 0.1692, 0.0856], ["Ca", "8f", 0.2126, 0.4376, 0.2903], ["Ir", "4e", 0, 0.0009, 0.25], ["Ag", "4e", 0, 0.6368, 0.25]], "relaxed_in": "r²SCAN", "starting_structure": "a guess, made by putting other elements into another crystal's structure, and relaxing or resizing it with learned potentials"}, "values": {"mean_charges_e": {"Ca": 1.18, "Ir": -2.49, "Ag": -2.25}, "mean_basin_volumes_Å3": {"Ca": 18.8, "Ir": 42.4, "Ag": 56.1}}, "ground_state": {"method": "r²SCAN", "program": "our DFT code", "energy_above_hull_meV_per_atom": 1, "magnetic_order": "none"}, "notes_on_the_results": {"notes": ["The remaining notes are on the crystal's structure and ground state.", "The crystal's relaxation began in space group P-1 with 12 atoms in the primitive cell, and ended within 0.03 Å of the higher symmetry of space group C2/c."]}, "run_times": {"this_property": ["Our DFT code, r²SCAN single point with Bader charges (12 atoms, 288 k-points): 35 s on 16 vCPUs (AMD EPYC)."]}}